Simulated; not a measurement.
{"formula": "KLa2RuO6", "space_group": "P2_1/c", "property": "Bader charges", "method": {"name": "r²SCAN, with Bader's analysis of the density", "program": "our DFT code", "known_error": "In our tests on over 100 crystals, our DFT code's and VASP's mean charges of an element differed by 0.01 e in the median, and by about 0.3 e at most, in perchlorates, where our DFT code's match a calculation with all the electrons."}, "notes": ["A Bader charge is not an oxidation state: in a salt it's usually smaller, and in an alloy it also counts how the atoms share the space.", "Our own script averages the atoms' charges, and gives any maximum of the density on a bond between two like atoms of a non-metal or metalloid to those atoms.", "The remaining notes are on the crystal's structure and ground state.", "r²SCAN can choose the wrong magnetic order, or give one to a crystal that really has none."], "caution": "The crystal's structure or ground state is in some doubt; see the notes after the results.", "structure": {"cell": {"a": 5.685, "b": 6.244, "c": 9.967, "beta": 123.04}, "sites": [["K", "2a", 0, 0, 0], ["La", "4e", 0.2165, 0.0551, 0.7345], ["Ru", "2d", 0.5, 0, 0.5], ["O", "4e", 0.1717, 0.1534, 0.4626], ["O", "4e", 0.2562, 0.746, 0.399], ["O", "4e", 0.4253, 0.0934, 0.2918]], "relaxed_in": "r²SCAN", "starting_structure": "a guess, made by putting other elements into a known structure and scaling its cell"}, "values": {"mean_charges_e": {"K": 0.81, "La": 2.16, "Ru": 2.12, "O": -1.21}, "mean_basin_volumes_Å3": {"K": 16.5, "La": 19.1, "Ru": 9.8, "O": 14.0}}, "ground_state": {"method": "r²SCAN", "program": "our DFT code", "energy_above_hull_meV_per_atom": 30, "magnetic_order": "antiferromagnetic"}, "notes_on_the_results": {"notes": ["The remaining notes are on the crystal's structure and ground state.", "The crystal's relaxation moved far from the starting structure.", "Without a U, the gap in r²SCAN of a compound with moments on an open d shell can be several times too narrow.", "The ground state leaves out spin–orbit coupling, which is strong on Ru, and can change or remove the moments, and with them the order and any gap."]}, "run_times": {"this_property": ["Our DFT code, r²SCAN single point with Bader charges (40 atoms, 72 k-points, spin-polarised): 3.5 min on 16 vCPUs (Intel Xeon)."]}}